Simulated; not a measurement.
{"series": "Adsorption of the compounds MEt3 on hydroxylated β-Ga₂O₃(010), with 5.8 terminal OH and 5.8 bridging OH per nm²", "what_changes": "the central atom M", "about": "These values are gathered from the members' own records, and the series may have further members that aren't given here. A pair of members is compared in the methods that have both. The methods disagree on it if two put it in opposite orders, each by more than any stated margin, and it's otherwise too close to tell if one is within that margin. Signs are counted likewise. A percentage is null where the mean size is within the margin. Agreement between methods doesn't show that they're right.", "quantities": [{"quantity": "adsorption energy, in eV", "methods_and_checks": ["Plane-wave PAW DFT, with one adsorbate in a periodic slab's cell. A learned potential proposed the poses, r²SCAN+rVV10 relaxed the best, and the other functionals took its lowest structure, which they relaxed again on metals and left as it was elsewhere, so another form may be lower in them. Each value is for the lowest structure found in which the adsorbate stays whole, counted from the clean slab and the free adsorbate, and is negative for binding. A member that reacted in every start, or in effect in its lowest structure, is missing. Reactions weren't searched for and no barrier was calculated, so a member with no remark on a lower product may be only metastable too. Members can also differ in their cell, as each one's coverage shows, and unlike surfaces in their slab's thickness and in how fully they're ended."], "members": [{"member": "AlEt3", "note": "0.7 per nm²; Al bonded to the surface's O at 1.92 Å; counted from a metastable form of the clean slab; counted from the monomer, though its vapour can be largely dimers; its class is unchecked against measurements", "r²SCAN+rVV10": -1.79, "rev-vdW-DF2": -1.53, "RPBE-D3": -1.58, "HSE06-D3": -1.8, "ωB97M-V": -1.78}, {"member": "GaEt3", "note": "0.7 per nm²; Ga bonded to the surface's O at 2.12 Å; counted from a metastable form of the clean slab; its class is unchecked against measurements", "r²SCAN+rVV10": -1.33, "rev-vdW-DF2": -1.05, "RPBE-D3": -1.06, "HSE06-D3": -1.26, "ωB97M-V": -1.32}, {"member": "InEt3", "note": "0.7 per nm²; In bonded to the surface's O at 2.35 Å; counted from a metastable form of the clean slab; its class is unchecked against measurements", "r²SCAN+rVV10": -1.33, "rev-vdW-DF2": -1.06, "RPBE-D3": -1.11, "HSE06-D3": -1.31, "ωB97M-V": -1.35}], "agreement": {"margin": 0.05, "all methods": {"on_each_member's_sign": {"agree": 3, "disagree": 0}, "on_each_pair's_order": {"agree": 2, "disagree": 0, "too_close_to_tell": 1}}, "rev-vdW-DF2 against r²SCAN+rVV10": {"on_each_member's_sign": {"agree": 3, "disagree": 0}, "on_each_pair's_order": {"agree": 2, "disagree": 0, "too_close_to_tell": 1}, "mean_difference": 0.27, "mean_absolute_difference_as_percent_of_the_mean_size": 18.2, "mean_absolute_difference_in_changes_between_members_as_percent_of_their_mean_size": 4.3}, "RPBE-D3 against r²SCAN+rVV10": {"on_each_member's_sign": {"agree": 3, "disagree": 0}, "on_each_pair's_order": {"agree": 2, "disagree": 0, "too_close_to_tell": 1}, "mean_difference": 0.233, "mean_absolute_difference_as_percent_of_the_mean_size": 15.7, "mean_absolute_difference_in_changes_between_members_as_percent_of_their_mean_size": 13.0}, "HSE06-D3 against r²SCAN+rVV10": {"on_each_member's_sign": {"agree": 3, "disagree": 0}, "on_each_pair's_order": {"agree": 2, "disagree": 0, "too_close_to_tell": 1}, "mean_difference": 0.0267, "mean_absolute_difference_as_percent_of_the_mean_size": 2.2, "mean_absolute_difference_in_changes_between_members_as_percent_of_their_mean_size": 17.4}, "ωB97M-V against r²SCAN+rVV10": {"on_each_member's_sign": {"agree": 3, "disagree": 0}, "on_each_pair's_order": {"agree": 2, "disagree": 0, "too_close_to_tell": 1}, "mean_difference": 0.0, "mean_absolute_difference_as_percent_of_the_mean_size": 0.9, "mean_absolute_difference_in_changes_between_members_as_percent_of_their_mean_size": 6.5}}}]}